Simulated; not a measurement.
{"material": "Ia-3 Sc₂O₃(100) on I4/mmm Ba₃In₂O₆(001)", "family": "junctions of semiconductors and insulators", "design": {"substrate": "Ba3In2O6", "film": "Sc2O3", "fit": 1}, "method": "One abrupt interface between two stoichiometric slabs in vacuum, at 0 K, with the film strained to the substrate. Indices are on the axes of each space group's standard setting. Each crystal was relaxed beforehand in r²SCAN+rVV10 in VASP. The learned potential PET-MAD ranked its faces and endings, and with D3 chose the arrangement, and but for magnetic metals and some other magnets set the film's thinning and inner displacements and each slab's far face, which DFT holds as they are. r²SCAN+rVV10 in our DFT code (PAW, 480 eV, dipole correction) relaxed up to 6 Å on each side of the interface, and the same atoms of each slab alone, for up to three pairs of endings. The values are those of the pair with the highest work of separation less the cost of its two cuts, which is the potential's less what the bare slabs gain in DFT. Band edges are those of the unstrained bulk crystals in HSE06, plus any spin–orbit shift from r²SCAN in VASP, lined up by the atoms' potentials in each slab's middle, and followed to the interface along any field there.", "check_against_measurements": {"summary": "The valence offsets were compared with published measurements on 103 pairs, whatever face was measured, and the conduction offsets on 40, many of them derived from measured gaps. They were 0.91 and 0.93 eV off (root mean square). Half of the valence offsets were within 0.38 eV, but 19 missed by over 1 eV, and the worst by 3.9 eV. Sorted afterwards, those with a face that is said to be made neutral by a partly filled plane, or with a warning of a field, did no better than predicting no change, and those with a gap of over 6 eV were about 1.2 eV off. The work and the dipole are unchecked. About a fifth of the library was added after this comparison: most of its magnets, ordered alloys and semimetals, every crystal of over 24 atoms, and those with Pr, Nd or a noble gas.", "properties": {"valence offset": {"bar": "missed, with a mean error in a change of 0.92 eV, against a bar of 0.35 and 1.76 for predicting no change", "least_change_taken_as_resolved": "0.95 eV"}, "conduction offset": {"bar": "missed, with a mean error in a change of 0.70 eV, against a bar of 0.35 and 1.42 for predicting no change", "least_change_taken_as_resolved": "0.95 eV"}}}, "known_limit": "Our DFT code often warns that a k-mesh, which is shifted off Γ, lacks the crystal's symmetry. For 107 bulk crystals with that warning, the HSE06 gaps were within 0.1 eV of VASP's. Its effect on the slabs is untested.", "warnings": ["Only those faces of Sc₂O₃ that have small cells were tried, so it may have one of lower energy.", "Nothing tests how far the two crystals would react in time, or whether this interface could be grown. Other faces, endings or oxygen contents can give very different values."], "caution": "Some of these results are doubtful; see the notes after them.", "substrate": {"formula": "Ba3In2O6", "space_group": "I4/mmm", "lattice_lengths_A": [4.193, 4.193, 21.545], "face": "(001)", "cells_in_the_ending": 1, "outer_planes_before_relaxing": "O, Ba at 0.3 Å, In at 2.1 Å, O₂ at 2.5 Å", "on_the_relaxed_bare_face": "each element's outermost atom lies at a depth of 0.0 Å for O, 0.3 Å for Ba and 2.1 Å for In", "hse06_gap_eV": 2.12, "r2scan_rvv10_gap_without_spin_orbit_coupling_eV": 1.33, "spin_orbit_coupling_included": true, "bare_ionisation_energy_eV": 5.06, "bare_electron_affinity_eV": 2.94}, "film": {"formula": "Sc2O3", "space_group": "Ia-3", "lattice_lengths_A": [9.841, 9.841, 9.841], "face": "(100)", "cells_in_the_ending": 1, "outer_planes_before_relaxing": "O, Sc₂ at 1.2 Å, Sc₂ at 1.5 Å, O₇ at 2.3 Å (the cut goes through a plane of O₈, and leaves it partly filled, with O)", "on_the_relaxed_bare_face": "each element's outermost atom lies at a depth of 0.0 Å for O and 0.8 Å for Sc", "note": "The lattice lengths are the unstrained crystal's, and the bare levels the strained film's.", "hse06_gap_eV": 5.69, "r2scan_rvv10_gap_without_spin_orbit_coupling_eV": 4.42, "spin_orbit_coupling_included": false, "bare_ionisation_energy_eV": 6.99, "bare_electron_affinity_eV": 1.31}, "fit": "1 cell of Sc₂O₃(100) on 5 of Ba₃In₂O₆(001), with [010] along [2-10], in 87.9 Å² and 325 atoms; the film is strained by −4.7% and −4.7% in the plane and +4.1% along its normal", "values": {"valence_offset_eV": -0.91, "conduction_offset_eV": 2.66, "work_of_separation_J_per_m2": 1.43, "shortest_distance_across_A": 1.99, "interface_dipole_eV": 1.03, "alignment": "straddling (type I), with the lower conduction edge in Ba₃In₂O₆ and the higher valence edge in Ba₃In₂O₆"}, "standard_errors": {}, "definitions": {"valence_offset_eV": "The film's valence edge less the substrate's.", "conduction_offset_eV": "The film's conduction edge less the substrate's.", "work_of_separation_J_per_m2": "The energy to part the interface into two relaxed slabs, with the film still strained.", "shortest_distance_across_A": "The shortest distance between an atom of the substrate and one of the film.", "interface_dipole_eV": "How far joining raises the film's levels against the substrate's, from where a common vacuum level puts them."}, "search": ["the learned potential PET-MAD, with D3's dispersion, relaxed 32 placings of 2 pairs of endings, and has a work of separation of 1.57 J/m² for this one", "Ba₃In₂O₆ ends, before relaxing and in one cell of its face, in O, Ba at 0.3 Å, In at 2.1 Å, O₂ at 2.5 Å", "Sc₂O₃ ends, before relaxing and in one cell of its face, in O, Sc₂ at 1.2 Å, Sc₂ at 1.5 Å, O₇ at 2.3 Å (the cut goes through a plane of O₈, and leaves it partly filled, with O)"], "other_endings": ["in the same DFT with Sc₂O₃ ending in O₂, Sc₂ at 1.2 Å, Sc₂ at 1.5 Å, O₆ at 2.3 Å (the cut goes through a plane of O₈, and leaves it partly filled, with O₂), which ranks 0.27 J/m² behind: valence offset −2.00 eV, conduction offset +1.57 eV, dipole +0.74 eV and work of separation 1.31 J/m², with a bare ionisation energy of 7.80 eV for Sc₂O₃ and Sc–O nearest across (its joined cell's furthest atom, of Ba, moved 1.40 Å; less sure, for a rearranged joined cell)"], "bonding": "shortest distance across 1.99 Å (Sc–O, the film's atom first); contacts within 1.17 times their covalent radii and 0.7 Å of both atoms' shortest: Sc–O 4.6 per nm² at 1.99–2.10 Å, O–Ba 10.2 per nm² at 2.47–3.26 Å", "structure": {"cell_A": [[4.193, 8.385, 0.0], [-8.385, 4.193, 0.0], [0.0, 0.0, 67.2]], "symbols": "O Ba In O O Ba O O In Ba O O Ba In O O Ba O O In Ba O O Ba In O O Ba O O In Ba O O Ba In O O Ba O O In Ba O O Ba In O O Ba O O In Ba O O Ba In O O Ba O O In Ba O O Ba In O O Ba O O In Ba O O Ba In O O Ba O O In Ba O O Ba In O O Ba O O In Ba O O Ba In O O Ba O O In Ba O O Ba In O O Ba O O In Ba O O Ba In O O Ba O O In Ba O O Ba In O O Ba O O In Ba O O Ba In O O Ba O O In Ba O O Ba In O O Ba O O In Ba O O Sc Sc Sc Sc O O O O O O O O O O O Sc Sc Sc Sc Sc Sc Sc Sc O O O O O O O O O O O O Sc Sc Sc Sc Sc Sc Sc Sc O O O O O O O O O O O O Sc Sc Sc Sc Sc Sc Sc Sc O O O O O O O O O O O O Sc Sc Sc Sc Sc Sc Sc Sc O O O O O O O O O O O O Sc Sc Sc Sc Sc Sc Sc Sc O O O O O O O O O O O O Sc Sc Sc Sc Sc Sc Sc Sc O O O O O O O O O O O O Sc Sc Sc Sc Sc Sc Sc Sc O O O O O O O O O O O Sc Sc Sc Sc O", "substrate_atoms": 165, "positions_from_the_learned_potential_A": [[-2.1, 6.29, 7.0], [-4.19, 4.19, 7.32], [-2.1, 6.29, 9.06], [-2.1, 4.19, 9.46], [-4.19, 6.29, 9.46], [-4.19, 4.19, 11.27], [-2.1, 4.19, 13.08], [-4.19, 6.29, 13.08], [-2.1, 6.29, 13.48], [-4.19, 4.19, 15.22], [-2.1, 6.29, 15.56], [-4.19, 4.19, 17.77], [-2.1, 6.29, 18.11], [-0.0, 8.39, 19.85], [-4.19, 6.29, 20.24], [-2.1, 4.19, 20.24], [-2.1, 6.29, 22.05], [-4.19, 6.29, 23.86], [-2.1, 4.19, 23.86], [-4.19, 4.19, 24.25], [-2.1, 6.29, 25.99], [-0.0, 8.39, 26.33], [-2.1, 6.29, 28.54], [-4.19, 4.19, 28.88], [-2.1, 6.29, 30.62], [-2.1, 4.19, 31.02], [-4.19, 6.29, 31.02], [-4.18, 4.2, 32.78], [-2.09, 4.2, 34.82], [-4.19, 6.2, 34.63], [-2.16, 6.4, 35.29], [-0.38, 8.5, 37.93], [-2.48, 6.82, 37.34], [-2.1, 10.49, 7.0], [-4.19, 8.38, 7.32], [-2.1, 10.48, 9.06], [-2.1, 8.39, 9.46], [-4.19, 10.48, 9.46], [-4.19, 8.38, 11.27], [-2.1, 8.39, 13.08], [-4.19, 10.48, 13.08], [-2.1, 10.48, 13.48], [-4.19, 8.39, 15.22], [-2.1, 10.48, 15.56], [-4.19, 8.39, 17.77], [-2.1, 10.48, 18.11], [-4.19, 4.19, 19.85], [-4.19, 10.48, 20.24], [-2.1, 8.39, 20.24], [-2.1, 10.48, 22.05], [-4.19, 10.48, 23.86], [-2.1, 8.39, 23.86], [-4.19, 8.39, 24.25], [-2.1, 10.48, 25.99], [-4.19, 4.19, 26.33], [-2.1, 10.48, 28.54], [-4.19, 8.39, 28.88], [-2.1, 10.48, 30.62], [-2.1, 8.39, 31.02], [-4.19, 10.48, 31.02], [-4.22, 8.39, 32.86], [-2.09, 8.31, 34.41], [-4.21, 10.51, 34.62], [-2.11, 10.31, 34.99], [-4.32, 4.07, 36.48], [-2.09, 10.59, 37.03], [-6.29, 6.29, 7.0], [-4.19, 12.58, 7.32], [-6.29, 6.29, 9.06], [-6.29, 4.19, 9.46], [-0.0, 2.1, 9.46], [4.19, 8.38, 11.27], [-6.29, 4.19, 13.08], [-0.0, 2.1, 13.08], [-6.29, 6.29, 13.48], [0.0, 0.0, 15.22], [-6.29, 6.29, 15.56], [-8.39, 4.19, 17.77], [-6.29, 6.29, 18.11], [-4.19, 8.39, 19.85], [-0.0, 2.1, 20.24], [-6.29, 4.19, 20.24], [-6.29, 6.29, 22.05], [-0.0, 2.1, 23.86], [-6.29, 4.19, 23.86], [-8.39, 4.19, 24.25], [-6.29, 6.29, 25.99], [-4.19, 8.39, 26.33], [-6.29, 6.29, 28.54], [0.0, 0.0, 28.88], [-6.29, 6.29, 30.62], [-6.29, 4.19, 31.02], [-0.0, 2.1, 31.02], [-4.18, 12.56, 32.73], [-6.32, 4.2, 34.54], [-0.02, 2.15, 34.76], [-6.23, 6.35, 35.0], [-3.99, 8.79, 37.91], [-6.41, 5.99, 37.09], [2.09, 6.29, 7.0], [0.0, 4.19, 7.32], [2.1, 6.29, 9.06], [2.1, 4.19, 9.46], [-0.0, 6.29, 9.46], [-0.0, 4.19, 11.27], [2.1, 4.19, 13.08], [-0.0, 6.29, 13.08], [2.1, 6.29, 13.48], [-0.0, 4.19, 15.22], [2.1, 6.29, 15.56], [0.0, 4.19, 17.77], [2.1, 6.29, 18.11], [4.19, 8.39, 19.85], [-0.0, 6.29, 20.24], [2.1, 4.19, 20.24], [2.1, 6.29, 22.05], [-0.0, 6.29, 23.86], [2.1, 4.19, 23.86], [0.0, 4.19, 24.25], [2.1, 6.29, 25.99], [4.19, 8.39, 26.33], [2.1, 6.29, 28.54], [-0.0, 4.19, 28.88], [2.1, 6.29, 30.62], [2.1, 4.19, 31.02], [-0.0, 6.29, 31.02], [-0.05, 4.21, 32.86], [2.02, 4.26, 34.75], [-0.01, 6.28, 35.18], [2.11, 6.37, 35.25], [-8.28, 4.17, 36.31], [2.51, 6.66, 37.37], [-2.1, 2.1, 7.0], [0.0, 8.38, 7.32], [-2.1, 2.1, 9.06], [2.1, 8.39, 9.46], [-0.0, 10.48, 9.46], [-0.0, 8.38, 11.27], [2.1, 8.39, 13.08], [0.0, 10.48, 13.08], [-2.1, 2.1, 13.48], [-0.0, 8.39, 15.22], [-2.1, 2.1, 15.56], [0.0, 8.39, 17.77], [-2.1, 2.1, 18.11], [-0.0, 4.19, 19.85], [0.0, 10.48, 20.24], [2.1, 8.39, 20.24], [-2.1, 2.1, 22.05], [0.0, 10.48, 23.86], [2.1, 8.39, 23.86], [0.0, 8.39, 24.25], [-2.1, 2.1, 25.99], [-0.0, 4.19, 26.33], [-2.1, 2.1, 28.54], [-0.0, 8.39, 28.88], [-2.1, 2.1, 30.62], [2.1, 8.39, 31.02], [0.0, 10.48, 31.02], [0.02, 8.36, 32.86], [2.19, 8.36, 34.49], [-4.21, 2.14, 34.55], [-2.18, 2.0, 35.12], [0.11, 4.19, 36.74], [-2.28, 1.49, 37.17], [0.6, 5.0, 60.2], [-3.31, 8.12, 58.96], [-0.04, 6.49, 59.22], [-0.84, 9.97, 58.77], [1.03, 3.69, 58.78], [-1.41, 8.15, 59.75], [-0.72, 2.93, 57.98], [-5.2, 8.57, 58.23], [-5.62, 3.35, 58.12], [-3.13, 6.65, 57.78], [1.16, 7.56, 58.18], [3.76, 7.79, 57.47], [-6.62, 6.26, 57.66], [-3.57, 1.89, 57.58], [0.57, 5.2, 57.56], [-2.4, 9.33, 57.63], [2.49, 6.0, 56.96], [0.02, 1.38, 56.86], [-4.22, 3.58, 56.63], [-1.98, 7.7, 56.36], [-2.93, 11.25, 56.74], [-0.86, 4.24, 56.48], [1.15, 8.64, 56.55], [-5.1, 7.01, 56.65], [-1.6, 1.05, 55.52], [-4.74, 5.31, 55.6], [-4.22, 10.26, 55.57], [-1.2, 6.03, 55.53], [-5.43, 2.76, 55.32], [-0.48, 8.57, 55.3], [-5.93, 8.31, 55.35], [0.01, 3.01, 55.27], [-3.41, 7.48, 55.13], [-7.49, 4.41, 55.3], [1.66, 6.97, 55.32], [-2.58, 3.79, 55.36], [-2.98, 5.6, 54.41], [3.39, 7.77, 54.47], [-1.62, 2.4, 54.06], [-0.03, 6.86, 54.07], [-4.33, 8.96, 54.08], [-5.87, 4.48, 54.1], [1.26, 3.57, 53.77], [-0.88, 9.87, 53.72], [-6.75, 5.89, 52.96], [-2.62, 9.06, 52.95], [-3.31, 2.28, 52.95], [0.82, 5.45, 52.95], [-4.71, 10.67, 52.87], [-1.21, 0.66, 52.87], [-4.2, 5.17, 52.87], [-1.73, 6.16, 52.87], [-0.13, 8.26, 52.56], [-5.43, 8.14, 52.56], [-5.79, 3.08, 52.56], [-0.49, 3.2, 52.56], [-4.01, 3.57, 51.53], [-1.91, 7.77, 51.53], [2.28, 5.67, 51.53], [0.18, 1.48, 51.53], [-0.71, 4.93, 51.53], [-3.12, 10.6, 51.53], [-5.21, 6.41, 51.53], [1.39, 9.12, 51.53], [-3.69, 7.28, 50.5], [1.6, 7.39, 50.5], [-2.23, 4.06, 50.5], [-7.52, 3.95, 50.5], [0.88, 4.86, 50.19], [-6.81, 6.48, 50.19], [-3.82, 1.97, 50.19], [-2.1, 9.37, 50.19], [-1.27, 1.26, 50.11], [-1.21, 6.47, 50.11], [-4.71, 4.87, 50.11], [-4.65, 10.08, 50.11], [3.33, 7.77, 49.32], [-2.96, 5.67, 49.32], [-3.72, 8.67, 48.97], [-6.4, 4.77, 48.97], [-2.21, 2.67, 48.97], [0.48, 6.57, 48.97], [-0.87, 9.86, 48.62], [1.23, 3.57, 48.62], [-0.46, 7.98, 47.83], [-0.52, 2.77, 47.83], [-5.4, 8.57, 47.83], [-5.47, 3.36, 47.83], [-2.61, 4.39, 47.75], [-3.31, 6.95, 47.75], [2.09, 7.27, 47.75], [-8.02, 4.07, 47.75], [-6.42, 6.16, 47.43], [-3.33, 1.85, 47.43], [0.5, 5.18, 47.43], [-2.59, 9.49, 47.43], [2.28, 5.67, 46.41], [0.18, 1.48, 46.41], [-4.01, 3.57, 46.41], [-1.91, 7.77, 46.41], [-2.81, 11.22, 46.41], [-1.02, 4.31, 46.41], [1.08, 8.51, 46.41], [-4.9, 7.03, 46.41], [-1.6, 0.99, 45.38], [-4.69, 5.29, 45.38], [-4.32, 10.35, 45.38], [-1.24, 6.04, 45.38], [-5.41, 2.76, 45.07], [-0.52, 8.58, 45.07], [-5.92, 8.26, 45.07], [-0.0, 3.08, 45.07], [-3.37, 7.55, 44.98], [-7.5, 4.37, 44.99], [1.58, 6.97, 44.99], [-2.56, 3.79, 44.98], [-2.98, 5.66, 44.2], [3.34, 7.78, 44.22], [-1.65, 2.38, 43.85], [-0.12, 6.88, 43.87], [-4.23, 8.97, 43.86], [-5.81, 4.46, 43.83], [1.25, 3.54, 43.52], [-0.9, 9.86, 43.47], [-6.72, 5.88, 42.74], [-2.61, 9.05, 42.65], [-3.35, 2.3, 42.7], [0.8, 5.41, 42.7], [-4.63, 10.71, 42.66], [-1.22, 0.67, 42.66], [-4.2, 5.15, 42.6], [-1.74, 6.18, 42.69], [-0.12, 8.25, 42.37], [-5.39, 8.17, 42.38], [-5.86, 3.1, 42.26], [-0.47, 3.16, 42.35], [-4.09, 3.54, 41.2], [-1.87, 7.79, 41.17], [2.38, 5.78, 41.49], [0.19, 1.47, 41.36], [-0.84, 4.96, 41.45], [-3.03, 10.53, 41.05], [-5.09, 6.51, 41.32], [1.37, 9.12, 41.34], [-3.57, 7.13, 40.24], [1.57, 7.32, 40.41], [-2.26, 4.03, 40.44], [-7.56, 3.91, 39.91], [-6.82, 6.71, 40.14], [-3.79, 1.9, 39.94], [-2.04, 9.3, 39.91], [-1.21, 1.18, 39.9], [-0.96, 6.34, 39.95], [-4.68, 4.83, 39.63], [-4.75, 10.0, 39.97], [3.03, 7.54, 39.16], [-2.64, 5.67, 39.06], [-6.43, 5.25, 38.93], [-2.24, 2.54, 38.9], [-2.12, 4.18, 37.81]], "relaxed_positions_A": [[-2.1, 6.29, 7.0], [-4.19, 4.19, 7.32], [-2.1, 6.29, 9.06], [-2.1, 4.19, 9.46], [-4.19, 6.29, 9.46], [-4.19, 4.19, 11.27], [-2.1, 4.19, 13.08], [-4.19, 6.29, 13.08], [-2.1, 6.29, 13.48], [-4.19, 4.19, 15.22], [-2.1, 6.29, 15.56], [-4.19, 4.19, 17.77], [-2.1, 6.29, 18.11], [0.0, 8.39, 19.85], [-4.19, 6.29, 20.24], [-2.1, 4.19, 20.24], [-2.1, 6.29, 22.05], [-4.19, 6.29, 23.86], [-2.1, 4.19, 23.86], [-4.19, 4.19, 24.25], [-2.1, 6.29, 25.99], [0.0, 8.39, 26.33], [-2.1, 6.29, 28.54], [-4.19, 4.19, 28.88], [-2.1, 6.29, 30.62], [-2.1, 4.19, 31.02], [-4.19, 6.29, 31.02], [-4.18, 4.2, 32.79], [-2.09, 4.19, 34.81], [-4.18, 6.2, 34.63], [-2.15, 6.41, 35.29], [-0.38, 8.49, 37.99], [-2.45, 6.84, 37.33], [-2.1, 10.49, 7.0], [-4.19, 8.38, 7.32], [-2.1, 10.48, 9.06], [-2.1, 8.39, 9.46], [-4.19, 10.48, 9.46], [-4.19, 8.38, 11.27], [-2.1, 8.39, 13.08], [-4.19, 10.48, 13.08], [-2.1, 10.48, 13.48], [-4.19, 8.39, 15.22], [-2.1, 10.48, 15.56], [-4.19, 8.39, 17.77], [-2.1, 10.48, 18.11], [-4.19, 4.19, 19.85], [-4.19, 10.48, 20.24], [-2.1, 8.39, 20.24], [-2.1, 10.48, 22.05], [-4.19, 10.48, 23.86], [-2.1, 8.39, 23.86], [-4.19, 8.39, 24.25], [-2.1, 10.48, 25.99], [-4.19, 4.19, 26.33], [-2.1, 10.48, 28.54], [-4.19, 8.39, 28.88], [-2.1, 10.48, 30.62], [-2.1, 8.39, 31.02], [-4.19, 10.48, 31.02], [-4.22, 8.39, 32.86], [-2.09, 8.3, 34.38], [-4.2, 10.51, 34.6], [-2.11, 10.29, 34.99], [-4.32, 4.07, 36.48], [-2.1, 10.58, 37.02], [-6.29, 6.29, 7.0], [-4.19, 12.58, 7.32], [-6.29, 6.29, 9.06], [-6.29, 4.19, 9.46], [-0.0, 2.1, 9.46], [4.19, 8.38, 11.27], [-6.29, 4.19, 13.08], [0.0, 2.1, 13.08], [-6.29, 6.29, 13.48], [0.0, 0.0, 15.22], [-6.29, 6.29, 15.56], [-8.39, 4.19, 17.77], [-6.29, 6.29, 18.11], [-4.19, 8.39, 19.85], [0.0, 2.1, 20.24], [-6.29, 4.19, 20.24], [-6.29, 6.29, 22.05], [0.0, 2.1, 23.86], [-6.29, 4.19, 23.86], [-8.39, 4.19, 24.25], [-6.29, 6.29, 25.99], [-4.19, 8.39, 26.33], [-6.29, 6.29, 28.54], [0.0, 0.0, 28.88], [-6.29, 6.29, 30.62], [-6.29, 4.19, 31.02], [0.0, 2.1, 31.02], [-4.18, 12.57, 32.73], [-6.32, 4.22, 34.53], [-0.02, 2.15, 34.76], [-6.23, 6.35, 35.0], [-4.01, 8.78, 37.89], [-6.41, 6.0, 37.09], [2.09, 6.29, 7.0], [0.0, 4.19, 7.32], [2.1, 6.29, 9.06], [2.1, 4.19, 9.46], [-0.0, 6.29, 9.46], [-0.0, 4.19, 11.27], [2.1, 4.19, 13.08], [0.0, 6.29, 13.08], [2.1, 6.29, 13.48], [0.0, 4.19, 15.22], [2.1, 6.29, 15.56], [0.0, 4.19, 17.77], [2.1, 6.29, 18.11], [4.19, 8.39, 19.85], [0.0, 6.29, 20.24], [2.1, 4.19, 20.24], [2.1, 6.29, 22.05], [0.0, 6.29, 23.86], [2.1, 4.19, 23.86], [0.0, 4.19, 24.25], [2.1, 6.29, 25.99], [4.19, 8.39, 26.33], [2.1, 6.29, 28.54], [0.0, 4.19, 28.88], [2.1, 6.29, 30.62], [2.1, 4.19, 31.02], [0.0, 6.29, 31.02], [-0.05, 4.22, 32.88], [2.02, 4.25, 34.72], [-0.01, 6.23, 35.1], [2.11, 6.36, 35.23], [-8.28, 4.17, 36.32], [2.52, 6.65, 37.35], [-2.1, 2.1, 7.0], [0.0, 8.38, 7.32], [-2.1, 2.1, 9.06], [2.1, 8.39, 9.46], [-0.0, 10.48, 9.46], [-0.0, 8.38, 11.27], [2.1, 8.39, 13.08], [0.0, 10.48, 13.08], [-2.1, 2.1, 13.48], [0.0, 8.39, 15.22], [-2.1, 2.1, 15.56], [0.0, 8.39, 17.77], [-2.1, 2.1, 18.11], [0.0, 4.19, 19.85], [0.0, 10.48, 20.24], [2.1, 8.39, 20.24], [-2.1, 2.1, 22.05], [0.0, 10.48, 23.86], [2.1, 8.39, 23.86], [0.0, 8.39, 24.25], [-2.1, 2.1, 25.99], [0.0, 4.19, 26.33], [-2.1, 2.1, 28.54], [0.0, 8.39, 28.88], [-2.1, 2.1, 30.62], [2.1, 8.39, 31.02], [0.0, 10.48, 31.02], [0.02, 8.36, 32.85], [2.19, 8.35, 34.47], [-4.21, 2.15, 34.53], [-2.18, 1.99, 35.11], [0.08, 4.18, 36.72], [-2.26, 1.48, 37.16], [0.6, 5.01, 60.2], [-3.31, 8.13, 58.97], [-0.04, 6.5, 59.23], [-0.84, 9.98, 58.78], [1.03, 3.7, 58.78], [-1.41, 8.16, 59.76], [-0.72, 2.94, 57.99], [-5.2, 8.58, 58.23], [-5.62, 3.36, 58.13], [-3.13, 6.65, 57.78], [1.16, 7.56, 58.18], [3.76, 7.8, 57.48], [-6.62, 6.26, 57.67], [-3.57, 1.89, 57.59], [0.57, 5.21, 57.56], [-2.4, 9.33, 57.64], [2.49, 6.0, 56.97], [0.02, 1.38, 56.87], [-4.22, 3.59, 56.64], [-1.98, 7.71, 56.36], [-2.93, 11.25, 56.74], [-0.86, 4.25, 56.49], [1.15, 8.65, 56.55], [-5.1, 7.01, 56.66], [-1.6, 1.05, 55.52], [-4.74, 5.31, 55.6], [-4.22, 10.27, 55.57], [-1.2, 6.04, 55.54], [-5.43, 2.76, 55.32], [-0.48, 8.58, 55.31], [-5.93, 8.31, 55.36], [0.01, 3.02, 55.27], [-3.41, 7.49, 55.13], [-7.49, 4.41, 55.3], [1.66, 6.98, 55.33], [-2.58, 3.79, 55.36], [-2.98, 5.61, 54.41], [3.39, 7.78, 54.48], [-1.62, 2.4, 54.06], [-0.02, 6.86, 54.08], [-4.33, 8.96, 54.09], [-5.87, 4.49, 54.11], [1.26, 3.58, 53.78], [-0.88, 9.88, 53.73], [-6.75, 5.89, 52.96], [-2.62, 9.07, 52.96], [-3.31, 2.28, 52.96], [0.82, 5.46, 52.96], [-4.71, 10.68, 52.88], [-1.21, 0.67, 52.88], [-4.2, 5.18, 52.88], [-1.73, 6.17, 52.88], [-0.13, 8.26, 52.56], [-5.43, 8.15, 52.56], [-5.79, 3.09, 52.57], [-0.49, 3.2, 52.56], [-4.01, 3.58, 51.54], [-1.91, 7.77, 51.54], [2.28, 5.68, 51.54], [0.18, 1.48, 51.54], [-0.71, 4.94, 51.54], [-3.12, 10.61, 51.54], [-5.21, 6.41, 51.54], [1.39, 9.13, 51.54], [-3.69, 7.28, 50.51], [1.6, 7.4, 50.51], [-2.23, 4.07, 50.51], [-7.52, 3.95, 50.51], [0.88, 4.86, 50.2], [-6.8, 6.49, 50.2], [-3.82, 1.98, 50.2], [-2.1, 9.37, 50.2], [-1.27, 1.26, 50.12], [-1.21, 6.47, 50.12], [-4.71, 4.87, 50.12], [-4.65, 10.08, 50.11], [3.33, 7.77, 49.32], [-2.96, 5.68, 49.32], [-3.72, 8.67, 48.98], [-6.4, 4.77, 48.98], [-2.21, 2.68, 48.98], [0.48, 6.58, 48.98], [-0.86, 9.87, 48.63], [1.23, 3.58, 48.63], [-0.46, 7.99, 47.84], [-0.52, 2.78, 47.84], [-5.4, 8.57, 47.84], [-5.47, 3.36, 47.84], [-2.61, 4.39, 47.76], [-3.31, 6.96, 47.75], [2.09, 7.28, 47.76], [-8.02, 4.07, 47.76], [-6.42, 6.17, 47.44], [-3.33, 1.86, 47.44], [0.5, 5.18, 47.44], [-2.59, 9.49, 47.44], [2.28, 5.67, 46.41], [0.18, 1.48, 46.41], [-4.01, 3.58, 46.41], [-1.91, 7.77, 46.41], [-2.81, 11.22, 46.41], [-1.02, 4.32, 46.42], [1.08, 8.51, 46.41], [-4.9, 7.03, 46.41], [-1.6, 0.99, 45.39], [-4.69, 5.3, 45.39], [-4.32, 10.36, 45.39], [-1.24, 6.05, 45.39], [-5.41, 2.76, 45.08], [-0.52, 8.58, 45.07], [-5.92, 8.27, 45.07], [-0.0, 3.08, 45.07], [-3.37, 7.55, 44.99], [-7.5, 4.38, 44.99], [1.58, 6.97, 44.99], [-2.55, 3.8, 44.99], [-2.98, 5.67, 44.21], [3.34, 7.78, 44.23], [-1.65, 2.38, 43.86], [-0.12, 6.88, 43.87], [-4.24, 8.98, 43.86], [-5.8, 4.46, 43.83], [1.25, 3.55, 43.53], [-0.9, 9.86, 43.47], [-6.72, 5.88, 42.74], [-2.61, 9.05, 42.65], [-3.34, 2.31, 42.7], [0.8, 5.42, 42.7], [-4.64, 10.72, 42.65], [-1.22, 0.67, 42.66], [-4.19, 5.16, 42.6], [-1.74, 6.18, 42.68], [-0.12, 8.26, 42.37], [-5.4, 8.17, 42.37], [-5.85, 3.1, 42.26], [-0.47, 3.16, 42.34], [-4.09, 3.55, 41.2], [-1.87, 7.79, 41.18], [2.38, 5.78, 41.49], [0.19, 1.47, 41.37], [-0.83, 4.97, 41.45], [-3.03, 10.53, 41.05], [-5.09, 6.51, 41.32], [1.37, 9.12, 41.34], [-3.57, 7.13, 40.25], [1.58, 7.33, 40.41], [-2.26, 4.05, 40.43], [-7.57, 3.9, 39.91], [-6.82, 6.71, 40.14], [-3.78, 1.91, 39.94], [-2.04, 9.3, 39.91], [-1.21, 1.18, 39.9], [-0.95, 6.35, 39.95], [-4.69, 4.84, 39.63], [-4.75, 9.99, 39.96], [3.03, 7.53, 39.16], [-2.64, 5.68, 39.07], [-6.44, 5.24, 38.93], [-2.23, 2.55, 38.9], [-2.13, 4.19, 37.81]], "largest_force_eV_per_A": 0.017}, "notes_on_the_results": {"warnings": ["In the slab of Sc₂O₃, the elements' potentials have shifted from the bulk's by amounts that differ by 0.42 eV, and their mean places its edges.", "Sc₂O₃'s bare levels, and so the dipole, are those of its partly filled plane, and may be far from a real surface's. So may the line-up, where the crystals hardly bond.", "The joined cell has rearranged, moving an atom of Ba in Ba₃In₂O₆ by 1.3 Å, and another search could end elsewhere.", "Alone, the slab of Sc₂O₃ has rearranged, moving an atom of O by 2.4 Å. Its bare levels are that slab's, and the work is measured against it."]}, "run_times": ["structure search with the learned potential PET-MAD and D3 (325 atoms): 1,251 s on 16 vCPUs (AMD EPYC).", "r²SCAN+rVV10 potentials and edges of a bulk crystal in our DFT code, 2 runs (11 to 40 atoms): 10 to 12 s each on 16 vCPUs (AMD EPYC, Intel Xeon).", "HSE06 band edges of a bulk crystal in our DFT code (11 atoms): 8 s on 16 vCPUs (AMD EPYC).", "HSE06 band edges of a bulk crystal in our DFT code (40 atoms): 41 s on 60 vCPUs (AMD EPYC).", "r²SCAN+rVV10 relaxation of a slab in our DFT code, 5 runs (160 to 325 atoms): 259 to 3,748 s each on 16 vCPUs (Intel Xeon).", "r²SCAN+rVV10 single point of a slab in our DFT code, 5 runs (160 to 325 atoms): 65 to 971 s each on 16 vCPUs (Intel Xeon)."]}